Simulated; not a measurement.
{"formula": "Ti10Sn6Si", "space_group": "P-31m", "property": "magnetic ground state among collinear orders", "method": {"name": "r²SCAN", "program": "dft", "known_error": "On metals with no moment on V to Ni or in an f shell in our tests, it told rightly whether a magnet has a net moment or is an antiferromagnet in 4 of 7, gave moments to 7 of 18 that have no magnetic order, and made weak magnets' moments several times too large. Its competing phases and elements may have used any of our builds. Put on one zero, their energies agreed within 0.13 meV per atom in nine of ten, but about one magnetic run in fifty ended in another state."}, "notes": ["The moments are spins alone, and a site's is that within a sphere whose radius is about 0.4 of its atom's shortest bond.", "A label such as Ti2 counts that element's sites, in the structure's order.", "The values with spin–orbit coupling rest on a further run, with no atom moved and the spins started along c. All the others leave it out."], "caution": "Some of these results are doubtful; see the notes after them.", "structure": {"cell": {"a": 8.108, "c": 5.52}, "sites": [["Ti", "2c", "1/3", "2/3", 0], ["Ti", "2d", "1/3", "2/3", 0.5], ["Ti", "6k", 0.2542, 0, 0.2577], ["Sn", "6k", 0.391, 0, 0.7518], ["Si", "1a", 0, 0, 0]], "relaxed_in": "r²SCAN", "starting_structure": "a guess, made by putting other elements into another crystal's structure, and relaxing or resizing it with learned potentials"}, "values": {"magnetic_order": "antiferromagnetic", "kind_of_order_is_decided_in_this_method": true, "net_moment_μB_per_formula_unit": 0.0, "site_moments_μB": {"Ti2": [0.39, -0.39], "Ti3": [0.04, -0.04]}, "with_spin_orbit": {"sizes_of_spin_moments_μB": {"Ti": {"from": 0.0, "to": 0.41}}}, "without_it_on_the_same_k_points": {"sizes_of_spin_moments_μB": {"Ti": {"from": 0.0, "to": 0.41}}}, "list_of_orders": [{"order": "spins opposed in 2/3 of the Ti2–Ti2 pairs at 4.68 Å and all at 5.51 Å", "energy_meV_per_magnetic_atom": -3.9}, {"order": "the ground state's order (spins opposed in none of the Ti2–Ti2 pairs at 4.68 Å and all at 5.51 Å)", "energy_meV_per_magnetic_atom": -3.8}, {"order": "spins opposed in 1/3 of the Ti2–Ti2 pairs at 4.68 Å and all at 5.51 Å", "energy_meV_per_magnetic_atom": -1.5}, {"order": "spins opposed in all of the Ti2–Ti2 pairs at 4.68 Å and all at 5.51 Å", "energy_meV_per_magnetic_atom": -0.3}, {"order": "no moments", "energy_meV_per_magnetic_atom": 0}]}, "ground_state": {"method": "r²SCAN", "program": "dft", "energy_above_hull_meV_per_atom": 0}, "notes_on_the_results": {"notes": ["By their coarse meshes of k-points, the list's energies can be several meV off.", "Spins are parallel out to 4.68 Å, and opposed in all of the Ti2–Ti2 pairs at 5.52 Å and in all at 7.24 Å. The spins form alternating (001) layers, 5.5 Å apart. Only some starts reach its moments, and DFT often gives such a metal moments that the real one lacks, so this one's may not be real.", "This is the lowest state found from 11 collinear starts. The list's distances and energies, per magnetic atom, are from rougher runs with fewer k-points, on the structure relaxed from parallel spins. With the two compared states relaxed and with the full k-points, this state lies 4.6 meV per magnetic atom below the state without moments. The order that is lowest in the list ends 0.5 meV per magnetic atom above this one. The atoms that count as magnetic here are 1/5 of the Ti."]}}